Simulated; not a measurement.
{"series": "Pairs of Be on a site of Ga with a defect on a site of Ga in zinc-blende GaAs, at the charge 0", "what_changes": "the partner", "about": "These values are gathered from the members' own records, and the series may have further members that aren't given here. A pair of members is compared in the methods that have both. The methods disagree on it if two put it in opposite orders, each by more than any stated margin, and it's otherwise too close to tell if one is within that margin. Signs are counted likewise. A percentage is null where the mean size is within the margin. Agreement between methods doesn't show that they're right.", "quantities": [{"quantity": "the relaxation volume, in Å³", "methods_and_checks": ["Plane-wave PAW DFT, from supercells' stresses, with each method on its own lattice. Against measurements, and as a share of their mean size, HSE06 missed the volumes of 12 dopants in Si, Ge, GaAs and diamond by 20% on average, the pressure shifts of 16 levels in Si, Ge, GaAs and InP by 19%, and the traceless dipoles of 6 defects in Si and diamond by 26%, with every clear sign right. Most of those levels' shifts are largely the band's own. No other host was checked, and so no oxide or nitride."], "members": [{"member": "As on a site of Ga", "HSE06": -6.5, "DD-r²SCAN": -5.2, "r²SCAN": -5.2}, {"member": "Si on a site of Ga", "HSE06": -16.9, "DD-r²SCAN": -15.4, "r²SCAN": -15.6}, {"member": "Sn on a site of Ga", "HSE06": -2.6, "DD-r²SCAN": -1.4, "r²SCAN": -1.3}], "agreement": {"margin": 0.7, "all methods": {"on_each_member's_sign": {"agree": 3, "disagree": 0}, "on_each_pair's_order": {"agree": 3, "disagree": 0}}, "DD-r²SCAN against HSE06": {"on_each_member's_sign": {"agree": 3, "disagree": 0}, "on_each_pair's_order": {"agree": 3, "disagree": 0}, "mean_difference": 1.33, "mean_absolute_difference_as_percent_of_the_mean_size": 15.4, "mean_absolute_difference_in_changes_between_members_as_percent_of_their_mean_size": 2.1}, "r²SCAN against HSE06": {"on_each_member's_sign": {"agree": 3, "disagree": 0}, "on_each_pair's_order": {"agree": 3, "disagree": 0}, "mean_difference": 1.3, "mean_absolute_difference_as_percent_of_the_mean_size": 15.0, "mean_absolute_difference_in_changes_between_members_as_percent_of_their_mean_size": 0.0}}}]}